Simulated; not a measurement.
{"material": "Fd-3m MgCu₂(111) on Fm-3m PbS(111)", "family": "metals on semiconductors and insulators", "design": {"substrate": "PbS", "film": "MgCu2", "fit": 1}, "method": "One abrupt interface between two stoichiometric slabs in vacuum, at 0 K, with the film strained to the substrate. Indices are on the axes of each space group's standard setting. Each crystal was relaxed beforehand in r²SCAN+rVV10 in VASP. The learned potential PET-MAD ranked its faces and endings, and with D3 chose the arrangement, and but for magnetic metals and some other magnets set the film's thinning and inner displacements and each slab's far face, which DFT holds as they are. r²SCAN+rVV10 in our DFT code (PAW, 480 eV, dipole correction) relaxed up to 6 Å on each side of the interface, and the same atoms of each slab alone, for up to three pairs of endings. The values are those of the pair with the highest work of separation less the cost of its two cuts, which is the potential's less what the bare slabs gain in DFT. Band edges are those of the unstrained bulk crystals in HSE06, plus any spin–orbit shift, lined up by the atoms' potentials in each slab's middle, and followed to the interface along any field there. The spin–orbit shifts of PbS are HSE06's own, on that build. They're how far the whole zone's edges move, against the mean potential, when the coupling is turned on.", "check_against_measurements": {"summary": "The barriers were compared with published measurements on 249 pairs, whatever face was measured and with a pair's two barriers related by its measured gap, and were 0.45 eV off for electrons and 0.53 for holes (root mean square), with the largest misses on wide gaps. Their differences between two substrates under one metal beat predicting none, though for electrons only narrowly without the gaps of over 5 eV, but those between two metals on one substrate didn't: they were 0.44 eV off against 0.38, though 70% of those measured at 0.2 eV or more had the right sign. The works were compared with those of 62 pairs, mostly from liquid drops on ceramics or glass and then raised by 28% (the median by which the solid metals' calculated surface energies exceed their liquids' measured surface tensions), and were 0.76 J/m² too high on average, most of all on nitrides, SiC and diamond, and their differences were worse than predicting none (1.04 against 0.54 J/m²). The dipole is unchecked. Where two metals' barriers were calculated to differ by 0.65 eV or more, the measured difference was typically a third of that, so a ranking of metals is the calculation's, and may not hold in real contacts. The 25 electron barriers that were calculated at 0.6 eV or less, with 1.5 eV or more for holes, were 0.5 eV too low on average. About a fifth of the library was added after this comparison: most of its magnets, ordered alloys and semimetals, every crystal of over 24 atoms, and those with Pr, Nd or a noble gas. Eleven electron barriers with those metals, seven of them Cr's, were then 0.77 eV off, or 0.43 without Cr on BN, which was 2.2 eV too low. Three more were stopped unfinished.", "properties": {"electron barrier": {"bar": "missed, with an error in a change of substrate of 0.63 eV, against a bar of 0.40 and 1.31 for predicting no change", "least_change_taken_as_resolved": "0.65 eV"}, "hole barrier": {"bar": "missed, with an error in a change of substrate of 0.80 eV, against a bar of 0.40 and 1.71 for predicting no change", "least_change_taken_as_resolved": "0.8 eV"}}, "failed": {"a barrier's change between two metals on one substrate": "an error of 0.44 eV, against a bar of 0.40 and 0.38 for predicting no change", "work of separation": "an error in a change of 1.04 J/m², against a bar of 0.45 and 0.54 for predicting no change"}}, "known_limit": "Against measurements of liquid metals on crystals with a gap, this method's works of separation did worse than predicting no change. They are those of ideal, clean faces, and can be many times the measured ones, above all on diamond, SiC and nitrides. Our DFT code often warns that a k-mesh, which is shifted off Γ, lacks the crystal's symmetry. For 107 bulk crystals with that warning, the HSE06 gaps were within 0.1 eV of VASP's. Its effect on the slabs is untested.", "warnings": ["Nothing tests how far the two crystals would react in time, or whether this interface could be grown. Other faces, endings or oxygen contents can give very different values."], "caution": "Some of these results are doubtful; see the notes after them.", "substrate": {"formula": "PbS", "space_group": "Fm-3m", "lattice_lengths_A": [5.944, 5.944, 5.944], "face": "(111)", "cells_in_the_ending": 2, "outer_planes_before_relaxing": "Pb, S₂ at 1.7 Å", "on_the_relaxed_bare_face": "each element's outermost atom lies at a depth of 0.0 Å for Pb and 1.3 Å for S", "hse06_gap_eV": 0.3, "r2scan_rvv10_gap_without_spin_orbit_coupling_eV": 0.59, "spin_orbit_coupling_included": true, "bare_ionisation_energy_eV": 4.01, "bare_electron_affinity_eV": 3.71}, "film": {"formula": "MgCu2", "space_group": "Fd-3m", "lattice_lengths_A": [6.94, 6.94, 6.94], "face": "(111)", "cells_in_the_ending": 1, "outer_planes_before_relaxing": "Mg, Cu at 0.5 Å, Mg at 1.0 Å, Cu₃ at 2.5 Å", "on_the_relaxed_bare_face": "each element's outermost atom lies at a depth of 0.0 Å for Mg and 0.5 Å for Cu", "note": "The lattice lengths are the unstrained crystal's, and the bare levels the strained film's.", "bare_work_function_eV": 4.01}, "fit": "3 cells of MgCu₂(111) on 4 of PbS(111), with [11-2] along [01-1], in 61.2 Å² and 110 atoms; the film is strained by −1.1% and −1.1% in the plane and +0.9% along its normal", "values": {"electron_barrier_eV": null, "hole_barrier_eV": null, "work_of_separation_J_per_m2": 1.51, "shortest_distance_across_A": 2.22, "interface_dipole_eV": null}, "standard_errors": {"electron_barrier_eV": null, "hole_barrier_eV": null, "interface_dipole_eV": null}, "definitions": {"electron_barrier_eV": "The substrate's conduction edge less the Fermi level.", "hole_barrier_eV": "The Fermi level less the substrate's valence edge.", "work_of_separation_J_per_m2": "The energy to part the interface into two relaxed slabs, with the film still strained.", "shortest_distance_across_A": "The shortest distance between an atom of the substrate and one of the film.", "interface_dipole_eV": "How far joining raises the film's levels against the substrate's, from where a common vacuum level puts them.", "standard_errors": "Rough allowances for tied endings, a field in a slab, charge in r²SCAN's bands or a semimetal's gap on the k-mesh. They aren't statistical, and leave out the method's own error."}, "search": ["the learned potential PET-MAD, with D3's dispersion, relaxed 30 placings of 3 pairs of endings, and has a work of separation of 1.61 J/m² for this one", "PbS(111) is made neutral by a partly filled outer plane, and ends, before relaxing and in 2 cells of its face, in Pb, S₂ at 1.7 Å", "MgCu₂ ends, before relaxing and in one cell of its face, in Mg, Cu at 0.5 Å, Mg at 1.0 Å, Cu₃ at 2.5 Å"], "other_endings": null, "bonding": "shortest distance across 2.22 Å (Cu–S, the film's atom first); contacts within 1.17 times their covalent radii and 0.7 Å of both atoms' shortest: Cu–S 3.3 per nm² at 2.22–2.28 Å, Mg–S 13.1 per nm² at 2.51–2.69 Å, Cu–Pb 3.3 per nm² at 2.61–2.89 Å, Mg–Pb 8.2 per nm² at 3.09–3.24 Å", "structure": {"cell_A": [[4.203, 7.28, 0.0], [-8.407, 0.0, 0.0], [0.0, 0.0, 50.4]], "symbols": "Pb S S Pb Pb S S Pb Pb S S Pb Pb S S Pb Pb S S Pb Pb S S Pb Pb S S Pb Pb S S Pb Pb S S Pb Pb S S Pb Pb S S Pb Pb S S Pb Pb S S Pb Pb S S Pb Cu Cu Cu Mg Cu Mg Cu Cu Cu Mg Cu Mg Cu Cu Cu Mg Cu Mg Cu Cu Cu Mg Cu Mg Cu Cu Cu Mg Cu Mg Cu Cu Cu Mg Cu Mg Cu Cu Cu Mg Cu Mg Cu Cu Cu Mg Cu Mg Cu Cu Cu Mg Cu Mg", "substrate_atoms": 56, "positions_from_the_learned_potential_A": [[-2.1, 6.24, 7.64], [-4.2, 5.03, 8.95], [-2.11, 1.09, 9.16], [-4.21, 0.05, 10.79], [-2.1, 3.64, 10.8], [-2.1, 5.99, 12.56], [-4.2, 2.51, 12.47], [-2.1, 1.21, 14.24], [-4.2, 4.85, 14.24], [-4.2, 0.0, 15.96], [-2.1, 3.64, 15.96], [-4.2, 2.43, 17.68], [-2.1, 6.07, 17.68], [-2.1, 1.21, 19.39], [-4.2, 4.85, 19.39], [-2.1, 3.64, 21.11], [0.0, 0.0, 21.11], [-4.2, 2.43, 22.82], [-2.1, 6.07, 22.82], [-4.2, 4.85, 24.54], [-2.1, 1.21, 24.54], [-2.19, 3.72, 26.4], [-4.21, 7.25, 26.17], [-2.16, 6.06, 28.17], [-4.23, 2.42, 28.05], [-4.24, 4.62, 29.64], [1.95, 7.11, 31.27], [-1.7, 2.55, 30.41], [2.11, 6.24, 7.64], [0.0, 5.03, 8.95], [-6.31, 1.09, 9.16], [-0.0, 0.05, 10.79], [-6.3, 3.64, 10.8], [2.1, 5.99, 12.56], [0.0, 2.51, 12.47], [-6.3, 1.21, 14.24], [0.0, 4.85, 14.24], [0.0, 0.0, 15.96], [2.1, 3.64, 15.96], [-0.0, 2.43, 17.68], [2.1, 6.07, 17.68], [-6.3, 1.21, 19.39], [0.0, 4.85, 19.39], [2.1, 3.64, 21.11], [-4.2, 0.0, 21.11], [-0.0, 2.43, 22.82], [2.1, 6.07, 22.82], [-0.0, 4.85, 24.54], [-6.3, 1.21, 24.54], [-6.2, 3.74, 26.4], [-0.02, 7.2, 26.15], [2.15, 6.05, 28.22], [0.01, 2.43, 27.68], [-0.01, 4.82, 29.44], [-2.31, 6.87, 31.33], [-6.69, 2.36, 30.48], [-4.25, 5.8, 42.76], [-2.13, 7.03, 42.76], [2.08, 7.0, 42.76], [-0.03, 0.94, 41.45], [-2.83, 5.8, 40.83], [2.77, 5.8, 40.32], [-1.43, 5.8, 38.84], [-3.53, 4.58, 38.84], [-3.53, 7.01, 38.84], [2.78, 5.79, 37.35], [-0.03, 0.94, 36.86], [-2.82, 5.79, 36.39], [1.4, 5.79, 34.91], [3.51, 6.99, 34.85], [-4.9, 4.58, 34.76], [-2.74, 5.76, 33.51], [2.67, 5.72, 32.86], [-0.09, 0.79, 32.43], [-0.05, 3.37, 42.76], [2.08, 4.6, 42.76], [-2.12, 4.57, 42.76], [-0.03, 5.8, 41.45], [1.37, 3.37, 40.83], [-1.43, 3.37, 40.32], [-5.63, 3.37, 38.84], [0.67, 2.16, 38.84], [0.67, 4.59, 38.84], [-1.42, 3.37, 37.33], [-0.05, 5.79, 36.84], [1.39, 3.36, 36.37], [-2.8, 3.38, 34.86], [-0.68, 4.6, 34.77], [-0.72, 2.13, 34.83], [1.35, 3.37, 33.43], [-1.45, 3.35, 32.85], [-0.1, 5.68, 31.8], [-4.25, 0.94, 42.76], [-2.13, 2.17, 42.76], [-6.33, 2.14, 42.76], [-4.24, 3.37, 41.45], [-2.83, 0.94, 40.83], [-5.64, 0.94, 40.32], [-1.43, 0.94, 38.84], [0.67, 7.01, 38.84], [-3.53, 2.16, 38.84], [-5.61, 0.95, 37.35], [-4.25, 3.38, 36.82], [-2.81, 0.94, 36.36], [-7.01, 0.94, 34.88], [-4.91, 2.16, 34.8], [-0.69, 7.03, 34.83], [-2.91, 0.99, 33.4], [-5.64, 1.08, 32.81], [-4.26, 3.54, 32.1]], "relaxed_positions_A": [[-2.1, 6.24, 7.64], [-4.2, 5.03, 8.95], [-2.11, 1.09, 9.16], [-4.21, 0.05, 10.79], [-2.1, 3.64, 10.8], [-2.1, 5.99, 12.56], [-4.2, 2.51, 12.47], [-2.1, 1.21, 14.24], [-4.2, 4.85, 14.24], [-4.2, 0.0, 15.96], [-2.1, 3.64, 15.96], [-4.2, 2.43, 17.68], [-2.1, 6.07, 17.68], [-2.1, 1.21, 19.39], [-4.2, 4.85, 19.39], [-2.1, 3.64, 21.11], [0.0, 0.0, 21.11], [-4.2, 2.43, 22.82], [-2.1, 6.07, 22.82], [-4.2, 4.85, 24.54], [-2.1, 1.21, 24.54], [-2.19, 3.73, 26.38], [-4.2, 7.24, 26.14], [-2.16, 6.02, 28.16], [-4.22, 2.39, 28.0], [-4.23, 4.59, 29.65], [1.98, 7.13, 31.27], [-1.71, 2.57, 30.37], [2.11, 6.24, 7.64], [0.0, 5.03, 8.95], [-6.31, 1.09, 9.16], [-0.0, 0.05, 10.79], [-6.3, 3.64, 10.8], [2.1, 5.99, 12.56], [0.0, 2.51, 12.47], [-6.3, 1.21, 14.24], [0.0, 4.85, 14.24], [0.0, 0.0, 15.96], [2.1, 3.64, 15.96], [0.0, 2.43, 17.68], [2.1, 6.07, 17.68], [-6.3, 1.21, 19.39], [0.0, 4.85, 19.39], [2.1, 3.64, 21.11], [-4.2, 0.0, 21.11], [0.0, 2.43, 22.82], [2.1, 6.07, 22.82], [0.0, 4.85, 24.54], [-6.3, 1.21, 24.54], [-6.2, 3.75, 26.38], [-0.01, 7.2, 26.15], [2.18, 6.02, 28.19], [0.0, 2.37, 27.68], [0.02, 4.78, 29.43], [-2.26, 6.89, 31.27], [-6.68, 2.37, 30.46], [-4.26, 5.83, 42.8], [-2.14, 7.06, 42.8], [2.07, 7.03, 42.8], [-0.04, 0.98, 41.49], [-2.85, 5.83, 40.87], [2.76, 5.83, 40.36], [-1.44, 5.83, 38.88], [-3.55, 4.62, 38.88], [-3.55, 7.05, 38.88], [2.78, 5.82, 37.37], [-0.03, 0.97, 36.89], [-2.83, 5.81, 36.39], [1.38, 5.79, 34.91], [3.5, 7.01, 34.87], [-4.91, 4.6, 34.78], [-2.73, 5.78, 33.49], [2.69, 5.75, 32.86], [-0.08, 0.8, 32.4], [-0.06, 3.4, 42.8], [2.07, 4.64, 42.8], [-2.14, 4.6, 42.8], [-0.04, 5.83, 41.49], [1.36, 3.41, 40.87], [-1.44, 3.4, 40.36], [-5.64, 3.41, 38.88], [0.66, 2.19, 38.88], [0.66, 4.62, 38.88], [-1.43, 3.39, 37.36], [-0.06, 5.8, 36.87], [1.38, 3.38, 36.37], [-2.82, 3.38, 34.85], [-0.7, 4.61, 34.8], [-0.73, 2.14, 34.85], [1.34, 3.39, 33.44], [-1.44, 3.36, 32.85], [-0.08, 5.68, 31.77], [-4.26, 0.98, 42.8], [-2.14, 2.21, 42.8], [-6.34, 2.18, 42.8], [-4.25, 3.4, 41.49], [-2.85, 0.98, 40.87], [-5.65, 0.98, 40.36], [-1.44, 0.98, 38.88], [0.66, 7.04, 38.88], [-3.55, 2.19, 38.88], [-5.64, 0.98, 37.37], [-4.25, 3.4, 36.84], [-2.82, 0.96, 36.37], [-7.03, 0.95, 34.88], [-4.92, 2.16, 34.82], [-0.71, 7.04, 34.86], [-2.9, 1.0, 33.42], [-5.63, 1.07, 32.81], [-4.25, 3.56, 32.13]], "largest_force_eV_per_A": 0.012}, "notes_on_the_results": {"warnings": ["PbS's bare levels, and so the dipole, are those of its partly filled plane, and may be far from a real surface's. So may the line-up, where the crystals hardly bond.", "Spin–orbit coupling may close or invert PbS's gap, so its edges may be out by a few tenths of an eV.", "The joined cell has rearranged, moving an atom of S in PbS by 2.3 Å, and another search could end elsewhere.", "The crystals have begun to react or mix, and the values include that. These atoms have lost at least half of their shortest bonds to their own crystal, and are bonded to the other: 2 S of PbS (from Pb to Cu).", "The comparison with measurements had no search of the whole zone, and took every spin–orbit shift from r²SCAN, so it doesn't test how the edges of PbS are found here."], "why_null": "Values of electron_barrier_eV, hole_barrier_eV, interface_dipole_eV and other_endings that aren't known to be sound are left out."}, "run_times": ["structure search with the learned potential PET-MAD and D3 (110 atoms): 205 s on 16 vCPUs (Intel Xeon).", "r²SCAN+rVV10 potentials and edges of a bulk crystal in our DFT code (2 atoms): 5 s on 16 vCPUs (AMD EPYC).", "HSE06 band edges of a bulk crystal in our DFT code (2 atoms): 8 s on 16 vCPUs (AMD EPYC).", "r²SCAN+rVV10 relaxation of a slab in our DFT code, 7 runs (54 to 110 atoms): 37 to 229 s each on 16 vCPUs (Intel Xeon).", "r²SCAN+rVV10 single point of a slab in our DFT code, 3 runs (110 atoms): 198 to 265 s each on 60 vCPUs (Intel Xeon).", "r²SCAN+rVV10 single point of a slab in our DFT code, 4 runs (54 to 56 atoms): 93 to 237 s each on 16 vCPUs (Intel Xeon).", "HSE06 band edges of PbS, at listed points and over the zone, in our DFT code (2 atoms): 9 s on 16 vCPUs (AMD EPYC).", "HSE06 band edges of PbS over the zone, without and with spin–orbit coupling, each started from r²SCAN, in our DFT code (2 atoms): 54 s on 16 vCPUs (Intel Xeon)."]}